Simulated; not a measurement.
{"material": "Fd-3m LaPt₂(100) on Pnma GeS(001)", "family": "metals on semiconductors and insulators", "design": {"substrate": "GeS", "film": "LaPt2", "fit": 1}, "method": "One abrupt interface between two stoichiometric slabs in vacuum, at 0 K, with the film strained to the substrate. Indices are on the axes of each space group's standard setting. Each crystal was relaxed beforehand in r²SCAN+rVV10 in VASP. The learned potential PET-MAD ranked its faces and endings, and with D3 chose the arrangement, and but for magnetic metals and some other magnets set the film's thinning and inner displacements and each slab's far face, which DFT holds as they are. r²SCAN+rVV10 in our DFT code (PAW, 480 eV, dipole correction) relaxed up to 6 Å on each side of the interface, and the same atoms of each slab alone, for up to three pairs of endings. The values are those of the pair with the highest work of separation less the cost of its two cuts, which is the potential's less what the bare slabs gain in DFT. Band edges are those of the unstrained bulk crystals in HSE06, plus any spin–orbit shift from r²SCAN in VASP, lined up by the atoms' potentials in each slab's middle, and followed to the interface along any field there.", "check_against_measurements": {"summary": "The barriers were compared with published measurements on 249 pairs, whatever face was measured and with a pair's two barriers related by its measured gap, and were 0.45 eV off for electrons and 0.53 for holes (root mean square), with the largest misses on wide gaps. Their differences between two substrates under one metal beat predicting none, though for electrons only narrowly without the gaps of over 5 eV, but those between two metals on one substrate didn't: they were 0.44 eV off against 0.38, though 70% of those measured at 0.2 eV or more had the right sign. The works were compared with those of 62 pairs, mostly from liquid drops on ceramics or glass and then raised by 28% (the median by which the solid metals' calculated surface energies exceed their liquids' measured surface tensions), and were 0.76 J/m² too high on average, most of all on nitrides, SiC and diamond, and their differences were worse than predicting none (1.04 against 0.54 J/m²). The dipole is unchecked. Where two metals' barriers were calculated to differ by 0.65 eV or more, the measured difference was typically a third of that, so a ranking of metals is the calculation's, and may not hold in real contacts. The 25 electron barriers that were calculated at 0.6 eV or less, with 1.5 eV or more for holes, were 0.5 eV too low on average. About a fifth of the library was added after this comparison: most of its magnets, ordered alloys and semimetals, every crystal of over 24 atoms, and those with Pr, Nd or a noble gas. Eleven electron barriers with those metals, seven of them Cr's, were then 0.77 eV off, or 0.43 without Cr on BN, which was 2.2 eV too low. Three more were stopped unfinished.", "properties": {"electron barrier": {"bar": "missed, with an error in a change of substrate of 0.63 eV, against a bar of 0.40 and 1.31 for predicting no change", "least_change_taken_as_resolved": "0.65 eV"}, "hole barrier": {"bar": "missed, with an error in a change of substrate of 0.80 eV, against a bar of 0.40 and 1.71 for predicting no change", "least_change_taken_as_resolved": "0.8 eV"}}, "failed": {"a barrier's change between two metals on one substrate": "an error of 0.44 eV, against a bar of 0.40 and 0.38 for predicting no change", "work of separation": "an error in a change of 1.04 J/m², against a bar of 0.45 and 0.54 for predicting no change"}}, "known_limit": "Against measurements of liquid metals on crystals with a gap, this method's works of separation did worse than predicting no change. They are those of ideal, clean faces, and can be many times the measured ones, above all on diamond, SiC and nitrides.", "warnings": ["Nothing tests how far the two crystals would react in time, or whether this interface could be grown. Other faces, endings or oxygen contents can give very different values."], "caution": "Some of these results are doubtful; see the notes after them.", "substrate": {"formula": "GeS", "space_group": "Pnma", "lattice_lengths_A": [10.519, 3.602, 4.409], "face": "(001)", "cells_in_the_ending": 1, "outer_planes_before_relaxing": "Ge, S₂ at 1.6 Å, Ge at 2.2 Å", "on_the_relaxed_bare_face": "each element's outermost atom lies at a depth of 0.0 Å for Ge and 1.2 Å for S", "hse06_gap_eV": 1.69, "r2scan_rvv10_gap_without_spin_orbit_coupling_eV": 1.3, "spin_orbit_coupling_included": true, "bare_ionisation_energy_eV": 5.12, "bare_electron_affinity_eV": 3.43}, "film": {"formula": "LaPt2", "space_group": "Fd-3m", "lattice_lengths_A": [7.801, 7.801, 7.801], "face": "(100)", "cells_in_the_ending": 1, "outer_planes_before_relaxing": "Pt, La at 1.0 Å, Pt₂ at 2.0 Å, La at 2.9 Å (the cut goes through a plane of Pt₂, and leaves it partly filled, with Pt)", "on_the_relaxed_bare_face": "each element's outermost atom lies at a depth of 0.0 Å for Pt and 0.2 Å for La", "note": "The lattice lengths are the unstrained crystal's, and the bare levels the strained film's.", "bare_work_function_eV": 3.34}, "fit": "4 cells of LaPt₂(100) on 3 of GeS(001), with [01-1] along [100], in 113.7 Å² and 192 atoms; the film is strained by −2.1% and −4.7% in the plane and +4.4% along its normal", "values": {"electron_barrier_eV": 0.99, "hole_barrier_eV": 0.7, "work_of_separation_J_per_m2": 2.07, "shortest_distance_across_A": 2.4, "interface_dipole_eV": -1.08}, "standard_errors": {"work_of_separation_J_per_m2": 0.09, "electron_barrier_eV": 0.19, "hole_barrier_eV": 0.19, "interface_dipole_eV": 0.23, "shortest_distance_across_A": 0.01}, "definitions": {"electron_barrier_eV": "The substrate's conduction edge less the Fermi level.", "hole_barrier_eV": "The Fermi level less the substrate's valence edge.", "work_of_separation_J_per_m2": "The energy to part the interface into two relaxed slabs, with the film still strained.", "shortest_distance_across_A": "The shortest distance between an atom of the substrate and one of the film.", "interface_dipole_eV": "How far joining raises the film's levels against the substrate's, from where a common vacuum level puts them.", "standard_errors": "Rough allowances for tied endings, a field in a slab, charge in r²SCAN's bands or a semimetal's gap on the k-mesh. They aren't statistical, and leave out the method's own error."}, "search": ["the learned potential PET-MAD, with D3's dispersion, relaxed 30 placings of 3 pairs of endings, and has a work of separation of 2.21 J/m² for this one", "GeS ends, before relaxing and in one cell of its face, in Ge, S₂ at 1.6 Å, Ge at 2.2 Å", "LaPt₂ ends, before relaxing and in one cell of its face, in Pt, La at 1.0 Å, Pt₂ at 2.0 Å, La at 2.9 Å (the cut goes through a plane of Pt₂, and leaves it partly filled, with Pt)"], "other_endings": ["in the same DFT with LaPt₂ ending in La, Pt₂ at 1.0 Å, La at 2.0 Å, Pt₂ at 2.9 Å, which ranks 0.03 J/m² behind: electron barrier 0.60 eV, hole barrier 1.09 eV, dipole −1.54 eV and work of separation 1.89 J/m², with a bare work function of 2.49 eV for LaPt₂ and Pt–Ge nearest across (its joined cell's furthest atom, of La, moved 3.38 Å; less sure, for a rearranged joined cell, a rearranged bare slab and the start of a reaction or of mixing)", "in the same DFT with LaPt₂ ending in Pt₂, La at 1.0 Å, Pt₂ at 2.0 Å, La at 2.9 Å, which ranks 0.48 J/m² behind: electron barrier 1.17 eV, hole barrier 0.52 eV, dipole −0.63 eV and work of separation 1.52 J/m², with a bare work function of 3.96 eV for LaPt₂ and Pt–S nearest across (its joined cell's furthest atom, of S, moved 3.07 Å; less sure, for a rearranged joined cell and the start of a reaction or of mixing)", "another pair of endings ties with the first, in this ranking or in the potential's alone, so its values could have come first"], "bonding": "shortest distance across 2.40 Å (Pt–Ge, the film's atom first); contacts within 1.17 times their covalent radii and 0.7 Å of both atoms' shortest: Pt–Ge 11.4 per nm² at 2.40–2.66 Å, Pt–S 1.8 per nm² at 2.41–2.68 Å, La–S 7.9 per nm² at 2.81–3.24 Å, La–Ge 1.8 per nm² at 3.06–3.15 Å", "structure": {"cell_A": [[0.0, 10.519, 0.0], [-10.806, 0.0, 0.0], [0.0, 0.0, 48.0]], "symbols": "Ge S S Ge Ge S S Ge Ge S S Ge Ge S S Ge Ge S S Ge Ge S S Ge Ge S S Ge Ge S S Ge Ge S S Ge Ge S S Ge Ge S S Ge Ge S S Ge Ge S S Ge Ge S S Ge Ge S S Ge Ge S S Ge Ge S S Ge Ge S S Ge Ge S S Ge Ge S S Ge Ge S S Ge Ge S S Ge Ge S S Ge Ge S S Ge Ge S S Ge Ge S S Ge Ge S S Ge Ge S S Ge Ge S S Ge Ge S S Ge Pt La Pt Pt La Pt Pt La Pt Pt La Pt Pt La Pt Pt La Pt Pt La Pt Pt La Pt Pt La Pt Pt La Pt Pt La Pt Pt La Pt Pt La Pt Pt La Pt Pt La Pt Pt La Pt Pt La Pt Pt La Pt Pt La Pt Pt La Pt Pt La Pt Pt La Pt Pt La Pt Pt La Pt", "substrate_atoms": 120, "positions_from_the_learned_potential_A": [[-4.5, 0.47, 6.62], [-6.3, 1.48, 7.89], [-4.5, 8.92, 7.91], [-6.31, 3.92, 8.38], [-6.3, 9.25, 9.5], [-4.5, 3.63, 9.96], [-6.3, 6.89, 10.08], [-4.5, 1.26, 10.69], [-4.5, 6.58, 11.68], [-6.3, 1.61, 12.28], [-4.5, 8.92, 12.38], [-6.3, 3.96, 12.93], [-6.3, 9.22, 13.98], [-4.5, 3.66, 14.53], [-6.3, 6.85, 14.59], [-4.5, 1.3, 15.14], [-4.5, 6.56, 16.18], [-6.3, 1.59, 16.73], [-4.5, 8.92, 16.79], [-6.3, 3.96, 17.34], [-6.3, 9.22, 18.39], [-4.5, 3.66, 18.94], [-6.3, 6.85, 19.0], [-4.5, 1.3, 19.55], [-4.5, 6.56, 20.59], [-6.3, 1.59, 21.14], [-4.5, 8.92, 21.2], [-6.3, 3.96, 21.75], [-6.3, 9.22, 22.8], [-4.5, 3.66, 23.38], [-6.27, 6.95, 23.48], [-4.48, 1.3, 23.97], [-4.49, 6.6, 24.96], [-6.32, 1.47, 25.46], [-4.39, 8.96, 25.67], [-6.45, 3.75, 26.11], [-5.98, 9.14, 27.42], [-4.73, 3.4, 27.75], [-6.19, 6.86, 27.78], [-2.91, 4.33, 30.04], [-0.89, 0.47, 6.62], [-2.69, 1.48, 7.89], [-0.9, 8.92, 7.91], [-2.7, 3.92, 8.38], [-2.7, 9.25, 9.5], [-0.9, 3.63, 9.96], [-2.7, 6.89, 10.08], [-0.89, 1.26, 10.69], [-0.9, 6.58, 11.68], [-2.69, 1.61, 12.28], [-0.9, 8.92, 12.38], [-2.7, 3.96, 12.93], [-2.7, 9.22, 13.98], [-0.9, 3.66, 14.53], [-2.7, 6.85, 14.59], [-0.9, 1.3, 15.14], [-0.9, 6.56, 16.18], [-2.7, 1.59, 16.73], [-0.9, 8.92, 16.79], [-2.7, 3.96, 17.34], [-2.7, 9.22, 18.39], [-0.9, 3.66, 18.94], [-2.7, 6.85, 19.0], [-0.9, 1.3, 19.55], [-0.9, 6.56, 20.59], [-2.7, 1.59, 21.14], [-0.9, 8.92, 21.2], [-2.7, 3.96, 21.75], [-2.7, 9.22, 22.8], [-0.91, 3.67, 23.38], [-2.7, 6.88, 23.34], [-0.97, 1.31, 24.02], [-0.9, 6.55, 25.01], [-2.74, 1.68, 25.76], [-1.0, 8.98, 25.6], [-2.74, 4.04, 26.4], [-2.63, 9.11, 27.32], [-0.84, 3.34, 28.12], [-2.55, 6.9, 27.99], [-0.95, 7.13, 29.74], [-8.1, 0.47, 6.62], [-9.9, 1.48, 7.89], [-8.1, 8.92, 7.91], [-9.91, 3.92, 8.38], [-9.9, 9.25, 9.5], [-8.11, 3.63, 9.96], [-9.9, 6.89, 10.08], [-8.1, 1.26, 10.69], [-8.1, 6.58, 11.68], [-9.9, 1.61, 12.28], [-8.1, 8.92, 12.38], [-9.91, 3.96, 12.93], [-9.91, 9.22, 13.98], [-8.1, 3.66, 14.53], [-9.91, 6.85, 14.59], [-8.1, 1.3, 15.14], [-8.1, 6.56, 16.18], [-9.91, 1.59, 16.73], [-8.1, 8.92, 16.79], [-9.91, 3.96, 17.34], [-9.91, 9.22, 18.39], [-8.1, 3.66, 18.94], [-9.91, 6.85, 19.0], [-8.1, 1.3, 19.55], [-8.1, 6.56, 20.59], [-9.91, 1.59, 21.14], [-8.1, 8.92, 21.2], [-9.91, 3.96, 21.75], [-9.91, 9.22, 22.8], [-8.13, 3.63, 23.36], [-9.85, 6.92, 23.59], [-8.14, 1.23, 23.88], [-8.13, 6.74, 25.45], [-9.97, 1.43, 25.57], [-8.12, 9.17, 26.1], [-9.99, 3.69, 26.32], [-10.23, 9.0, 27.29], [-8.12, 3.01, 27.72], [-9.93, 6.67, 27.24], [-8.01, 4.39, 29.76], [-0.05, 7.04, 41.38], [-9.49, 4.43, 41.14], [-1.77, 8.36, 39.72], [-1.8, 5.75, 39.74], [-9.8, 7.06, 38.8], [-8.5, 4.43, 37.73], [-0.38, 4.43, 37.73], [-1.72, 7.06, 36.74], [-9.82, 5.74, 35.7], [-9.82, 8.37, 35.71], [-1.71, 4.45, 34.65], [-0.43, 7.06, 33.74], [-8.49, 7.04, 33.64], [-9.89, 4.62, 32.38], [-1.91, 8.5, 31.63], [-1.89, 5.84, 31.65], [-8.37, 7.54, 29.43], [-0.34, 9.55, 29.5], [-0.05, 1.79, 41.38], [-9.49, 9.69, 41.14], [-1.77, 3.1, 39.72], [-1.8, 0.49, 39.74], [-9.8, 1.8, 38.8], [-8.5, 9.69, 37.73], [-0.38, 9.69, 37.73], [-1.72, 1.8, 36.74], [-9.82, 0.48, 35.7], [-9.82, 3.11, 35.71], [-1.77, 9.69, 34.62], [-0.37, 1.79, 33.7], [-8.56, 1.8, 33.69], [-9.87, 9.52, 32.41], [-1.77, 3.12, 31.77], [-1.49, 0.58, 31.42], [-9.75, 1.69, 29.79], [-10.38, 5.05, 29.64], [-5.46, 7.04, 41.38], [-4.09, 4.43, 41.14], [-7.18, 8.36, 39.72], [-7.2, 5.75, 39.74], [-4.4, 7.06, 38.8], [-3.1, 4.43, 37.73], [-5.79, 4.43, 37.73], [-7.12, 7.06, 36.74], [-4.42, 5.74, 35.7], [-4.42, 8.37, 35.71], [-7.24, 4.44, 34.65], [-5.78, 7.05, 33.77], [-3.14, 7.13, 33.67], [-4.5, 4.24, 32.67], [-6.95, 8.46, 31.79], [-6.87, 5.8, 31.64], [-4.5, 7.24, 30.11], [-5.82, 9.92, 29.7], [-5.46, 1.79, 41.38], [-4.09, 9.69, 41.14], [-7.18, 3.1, 39.72], [-7.2, 0.49, 39.74], [-4.4, 1.8, 38.8], [-3.1, 9.69, 37.73], [-5.79, 9.69, 37.73], [-7.12, 1.8, 36.74], [-4.42, 0.48, 35.7], [-4.42, 3.11, 35.71], [-7.13, 9.7, 34.61], [-5.86, 1.8, 33.75], [-3.05, 1.74, 33.75], [-4.4, 10.14, 32.27], [-7.31, 3.08, 31.68], [-7.46, 0.49, 31.6], [-3.1, 1.26, 28.91], [-5.42, 4.36, 29.81]], "relaxed_positions_A": [[-4.5, 0.47, 6.62], [-6.3, 1.48, 7.89], [-4.5, 8.92, 7.91], [-6.31, 3.92, 8.38], [-6.3, 9.25, 9.5], [-4.5, 3.63, 9.96], [-6.3, 6.89, 10.08], [-4.5, 1.26, 10.69], [-4.5, 6.58, 11.68], [-6.3, 1.61, 12.28], [-4.5, 8.92, 12.38], [-6.3, 3.96, 12.93], [-6.3, 9.22, 13.98], [-4.5, 3.66, 14.53], [-6.3, 6.85, 14.59], [-4.5, 1.3, 15.14], [-4.5, 6.56, 16.18], [-6.3, 1.59, 16.73], [-4.5, 8.92, 16.79], [-6.3, 3.96, 17.34], [-6.3, 9.22, 18.39], [-4.5, 3.66, 18.94], [-6.3, 6.85, 19.0], [-4.5, 1.3, 19.55], [-4.5, 6.56, 20.59], [-6.3, 1.59, 21.14], [-4.5, 8.92, 21.2], [-6.3, 3.96, 21.75], [-6.3, 9.22, 22.8], [-4.5, 3.66, 23.37], [-6.31, 6.94, 23.46], [-4.47, 1.28, 23.94], [-4.55, 6.61, 24.99], [-6.32, 1.48, 25.41], [-4.46, 8.98, 25.66], [-6.36, 3.76, 26.08], [-6.09, 9.32, 27.45], [-4.7, 3.34, 27.78], [-6.26, 7.02, 27.84], [-2.83, 4.3, 30.01], [-0.89, 0.47, 6.62], [-2.69, 1.48, 7.89], [-0.9, 8.92, 7.91], [-2.7, 3.92, 8.38], [-2.7, 9.25, 9.5], [-0.9, 3.63, 9.96], [-2.7, 6.89, 10.08], [-0.89, 1.26, 10.69], [-0.9, 6.58, 11.68], [-2.69, 1.61, 12.28], [-0.9, 8.92, 12.38], [-2.7, 3.96, 12.93], [-2.7, 9.22, 13.98], [-0.9, 3.66, 14.53], [-2.7, 6.85, 14.59], [-0.9, 1.3, 15.14], [-0.9, 6.56, 16.18], [-2.7, 1.59, 16.73], [-0.9, 8.92, 16.79], [-2.7, 3.96, 17.34], [-2.7, 9.22, 18.39], [-0.9, 3.66, 18.94], [-2.7, 6.85, 19.0], [-0.9, 1.3, 19.55], [-0.9, 6.56, 20.59], [-2.7, 1.59, 21.14], [-0.9, 8.92, 21.2], [-2.7, 3.96, 21.75], [-2.7, 9.22, 22.8], [-0.92, 3.66, 23.36], [-2.75, 6.87, 23.37], [-0.97, 1.3, 24.0], [-0.95, 6.52, 24.98], [-2.74, 1.65, 25.72], [-1.02, 8.96, 25.58], [-2.71, 3.98, 26.42], [-2.72, 9.07, 27.23], [-0.79, 3.35, 27.98], [-2.61, 6.85, 27.89], [-0.99, 7.09, 29.63], [-8.1, 0.47, 6.62], [-9.9, 1.48, 7.89], [-8.1, 8.92, 7.91], [-9.91, 3.92, 8.38], [-9.9, 9.25, 9.5], [-8.11, 3.63, 9.96], [-9.9, 6.89, 10.08], [-8.1, 1.26, 10.69], [-8.1, 6.58, 11.68], [-9.9, 1.61, 12.28], [-8.1, 8.92, 12.38], [-9.91, 3.96, 12.93], [-9.91, 9.22, 13.98], [-8.1, 3.66, 14.53], [-9.91, 6.85, 14.59], [-8.1, 1.3, 15.14], [-8.1, 6.56, 16.18], [-9.91, 1.59, 16.73], [-8.1, 8.92, 16.79], [-9.91, 3.96, 17.34], [-9.91, 9.22, 18.39], [-8.1, 3.66, 18.94], [-9.91, 6.85, 19.0], [-8.1, 1.3, 19.55], [-8.1, 6.56, 20.59], [-9.91, 1.59, 21.14], [-8.1, 8.92, 21.2], [-9.91, 3.96, 21.75], [-9.91, 9.22, 22.8], [-8.12, 3.64, 23.34], [-9.9, 6.88, 23.51], [-8.14, 1.24, 23.83], [-8.19, 6.72, 25.31], [-9.94, 1.47, 25.51], [-8.3, 9.12, 25.79], [-9.92, 3.73, 26.25], [-10.19, 8.94, 27.2], [-8.06, 3.01, 27.65], [-9.9, 6.64, 27.25], [-7.96, 4.38, 29.74], [0.02, 7.06, 41.33], [-9.42, 4.45, 41.1], [-1.7, 8.38, 39.68], [-1.72, 5.77, 39.7], [-9.73, 7.08, 38.75], [-8.43, 4.44, 37.68], [-0.31, 4.45, 37.68], [-1.64, 7.08, 36.7], [-9.75, 5.76, 35.66], [-9.75, 8.39, 35.66], [-1.65, 4.48, 34.6], [-0.36, 7.06, 33.71], [-8.44, 7.06, 33.62], [-9.82, 4.55, 32.36], [-1.75, 8.5, 31.63], [-1.82, 5.85, 31.63], [-8.46, 7.49, 29.52], [-0.32, 9.51, 29.47], [0.02, 1.8, 41.33], [-9.42, 9.71, 41.1], [-1.7, 3.12, 39.68], [-1.72, 0.51, 39.7], [-9.73, 1.82, 38.75], [-8.43, 9.7, 37.68], [-0.31, 9.71, 37.68], [-1.64, 1.82, 36.7], [-9.75, 0.5, 35.66], [-9.75, 3.13, 35.66], [-1.68, 9.7, 34.61], [-0.3, 1.81, 33.69], [-8.46, 1.78, 33.67], [-9.79, 9.65, 32.46], [-1.72, 3.14, 31.8], [-1.38, 0.6, 31.43], [-9.69, 1.64, 29.62], [-10.37, 5.03, 29.66], [-5.38, 7.06, 41.33], [-4.01, 4.45, 41.1], [-7.1, 8.38, 39.68], [-7.13, 5.77, 39.7], [-4.33, 7.08, 38.75], [-3.02, 4.44, 37.68], [-5.71, 4.45, 37.68], [-7.05, 7.08, 36.7], [-4.35, 5.76, 35.66], [-4.35, 8.39, 35.66], [-7.16, 4.45, 34.62], [-5.73, 7.09, 33.76], [-3.09, 7.17, 33.61], [-4.42, 4.32, 32.62], [-6.94, 8.52, 31.78], [-6.87, 5.83, 31.68], [-4.47, 7.26, 30.07], [-5.58, 10.04, 29.75], [-5.38, 1.8, 41.33], [-4.01, 9.71, 41.1], [-7.1, 3.12, 39.68], [-7.13, 0.51, 39.7], [-4.33, 1.82, 38.75], [-3.02, 9.7, 37.68], [-5.71, 9.71, 37.68], [-7.05, 1.82, 36.7], [-4.35, 0.5, 35.66], [-4.35, 3.13, 35.66], [-7.03, 9.73, 34.59], [-5.77, 1.82, 33.7], [-3.0, 1.73, 33.69], [-4.26, 10.03, 32.3], [-7.23, 3.11, 31.69], [-7.45, 0.53, 31.46], [-3.03, 1.19, 28.9], [-5.43, 4.46, 29.79]], "largest_force_eV_per_A": 0.052}, "notes_on_the_results": {"warnings": ["The joined cell has rearranged, moving an atom of Ge in GeS by 2.9 Å and an atom of La in LaPt₂ by 2.2 Å, and another search could end elsewhere.", "The crystals have begun to react or mix, and the values include that. These atoms have lost at least half of their shortest bonds to their own crystal, and are bonded to the other: 1 S of GeS (from Ge to La), 1 Ge of GeS (from S to Pt) and 1 La of LaPt₂ (from Pt to S)."]}, "run_times": ["structure search with the learned potential PET-MAD and D3 (192 atoms): 444 s on 16 vCPUs (Intel Xeon).", "r²SCAN+rVV10 potentials and edges of a bulk crystal in our DFT code (8 atoms): 6 s on 16 vCPUs (Intel Xeon).", "HSE06 band edges of a bulk crystal in our DFT code (8 atoms): 6 s on 16 vCPUs (AMD EPYC).", "r²SCAN+rVV10 relaxation of a slab in our DFT code, 7 runs (72 to 192 atoms): 134 to 3,460 s each on 16 vCPUs (AMD EPYC, Intel Xeon).", "r²SCAN+rVV10 single point of a slab in our DFT code, 3 runs (192 atoms): 328 to 664 s each on 60 vCPUs (AMD EPYC, Intel Xeon).", "r²SCAN+rVV10 single point of a slab in our DFT code, 4 runs (72 to 120 atoms): 164 to 248 s each on 16 vCPUs (AMD EPYC)."]}